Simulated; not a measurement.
{"series": "Bi clusters on monolayer MoSe₂", "what_changes": "the number of atoms", "about": "These values are gathered from the members' own records, and the series may have further members that aren't given here. A pair of members is compared in the methods that have both. The methods disagree on it if two put it in opposite orders, each by more than any stated margin, and it's otherwise too close to tell if one is within that margin. Signs are counted likewise. A percentage is null where the mean size is within the margin. Agreement between methods doesn't show that they're right.", "quantities": [{"quantity": "binding of the last atom, against a lone adatom, in eV", "methods_and_checks": ["Slab DFT in our DFT code, on the lowest flat and heaped clusters that a search with learned potentials and DFT found. Each semilocal method relaxed those, and any hybrid's or VASP's values are single points. A positive binding is a gain. One that breaks or much stretches a bond of the slab counts as reacted, and is used only where no other was found, or where most clusters react. A cluster is heaped if an atom sits on top of others, or stands over 1.2 Å above one and clearly further from the slab, so an upright one counts. Any other is called flat, and can be tilted, puckered or even three-dimensional. Either may be a saddle. This method missed our own marks against measurements. In r²SCAN+rVV10, dimers' binding on metals had a median error of 47% (0.09 eV; always guessing the measured median gives 34%), too strong in 6 of 14, with the right sign in 10 of 11 changes over 0.1 eV. Lone atoms' binding, nearly all on metals, had a median error of 26% (0.53 eV; always guessing the measured median gives 15%), too strong in 21 of 26, with the right sign in 48 of 62 changes over 0.1 eV. Whether the flat cluster of six is the lower gave the observed wetting in 50 of 59 pairs, and wrongly said 'wets' in 9 and 'does not wet' in 0, while guessing that metals alone are wetted gets 50. No nitride, silica or passivated face was among these. The search can miss a form's lowest cluster, and the slab, its mesh or a sheet's cell can be too small. A search of twice the effort from another seed, on 25 random pairs whose surface mostly stays intact, ended over 0.1 eV lower for 8 of 129 structures and as much higher for 1 (by at most 1.2 eV, or 11% of that one's binding against free atoms). It found 6 forms that the first hadn't, and missed 3. With a denser mesh (and a metal one layer thicker) or a wider sheet, the binding per atom of 12 clusters of four against free atoms moved by at most 0.09 eV (2%). Heaped less flat moved by at most 0.11 eV (10% of its mean size), but for one case whose new search missed the lowest heap, by 2.0 eV."], "members": [{"member": "2 atoms", "note": "Its own record lists doubts.", "r²SCAN+rVV10": 2.01, "PBEsol": 2.63, "rev-vdW-DF2": 2.57, "HSE06+D3(BJ)": 2.04}, {"member": "3 atoms", "note": "Its own record lists doubts.", "r²SCAN+rVV10": 2.15, "PBEsol": 2.41, "rev-vdW-DF2": 2.21}, {"member": "4 atoms", "note": "Its flat form's atoms differ in height by 1.0 Å, so that form isn't a level layer. Its own record lists doubts.", "r²SCAN+rVV10": 3.08, "PBEsol": 3.53, "rev-vdW-DF2": 3.25}, {"member": "5 atoms", "note": "Its own record lists doubts.", "r²SCAN+rVV10": 1.25, "PBEsol": 1.54, "rev-vdW-DF2": 1.44}, {"member": "6 atoms", "note": "Its flat form's atoms differ in height by 1.2 Å, so that form isn't a level layer. Its own record lists doubts.", "r²SCAN+rVV10": 2.15, "PBEsol": 2.56, "rev-vdW-DF2": 2.36}], "agreement": {"margin": 0.05, "all methods": {"on_each_member's_sign": {"agree": 5, "disagree": 0}, "on_each_pair's_order": {"agree": 7, "disagree": 2, "too_close_to_tell": 1}}, "PBEsol against r²SCAN+rVV10": {"on_each_member's_sign": {"agree": 5, "disagree": 0}, "on_each_pair's_order": {"agree": 7, "disagree": 2, "too_close_to_tell": 1}, "mean_difference": 0.406, "mean_absolute_difference_as_percent_of_the_mean_size": 19.1, "mean_absolute_difference_in_changes_between_members_as_percent_of_their_mean_size": 23.2}, "rev-vdW-DF2 against r²SCAN+rVV10": {"on_each_member's_sign": {"agree": 5, "disagree": 0}, "on_each_pair's_order": {"agree": 7, "disagree": 2, "too_close_to_tell": 1}, "mean_difference": 0.238, "mean_absolute_difference_as_percent_of_the_mean_size": 11.2, "mean_absolute_difference_in_changes_between_members_as_percent_of_their_mean_size": 27.4}}}, {"quantity": "heaped less flat, for the whole cluster (positive if flat is lower), in eV", "methods_and_checks": ["Slab DFT in our DFT code, on the lowest flat and heaped clusters that a search with learned potentials and DFT found. Each semilocal method relaxed those, and any hybrid's or VASP's values are single points. A positive binding is a gain. One that breaks or much stretches a bond of the slab counts as reacted, and is used only where no other was found, or where most clusters react. A cluster is heaped if an atom sits on top of others, or stands over 1.2 Å above one and clearly further from the slab, so an upright one counts. Any other is called flat, and can be tilted, puckered or even three-dimensional. Either may be a saddle. This method missed our own marks against measurements. In r²SCAN+rVV10, dimers' binding on metals had a median error of 47% (0.09 eV; always guessing the measured median gives 34%), too strong in 6 of 14, with the right sign in 10 of 11 changes over 0.1 eV. Lone atoms' binding, nearly all on metals, had a median error of 26% (0.53 eV; always guessing the measured median gives 15%), too strong in 21 of 26, with the right sign in 48 of 62 changes over 0.1 eV. Whether the flat cluster of six is the lower gave the observed wetting in 50 of 59 pairs, and wrongly said 'wets' in 9 and 'does not wet' in 0, while guessing that metals alone are wetted gets 50. No nitride, silica or passivated face was among these. The search can miss a form's lowest cluster, and the slab, its mesh or a sheet's cell can be too small. A search of twice the effort from another seed, on 25 random pairs whose surface mostly stays intact, ended over 0.1 eV lower for 8 of 129 structures and as much higher for 1 (by at most 1.2 eV, or 11% of that one's binding against free atoms). It found 6 forms that the first hadn't, and missed 3. With a denser mesh (and a metal one layer thicker) or a wider sheet, the binding per atom of 12 clusters of four against free atoms moved by at most 0.09 eV (2%). Heaped less flat moved by at most 0.11 eV (10% of its mean size), but for one case whose new search missed the lowest heap, by 2.0 eV."], "members": [{"member": "3 atoms", "note": "Its own record lists doubts.", "r²SCAN+rVV10": 1.03, "PBEsol": 1.26, "rev-vdW-DF2": 1.21}, {"member": "4 atoms", "note": "Its flat form's atoms differ in height by 1.0 Å, so that form isn't a level layer. Its own record lists doubts.", "r²SCAN+rVV10": -1.51, "rev-vdW-DF2": -1.61, "HSE06+D3(BJ)": -1.51}, {"member": "6 atoms", "note": "Its flat form's atoms differ in height by 1.2 Å, so that form isn't a level layer. Its own record lists doubts.", "r²SCAN+rVV10": -2.07, "rev-vdW-DF2": -1.84, "HSE06+D3(BJ)": -2.1}], "agreement": {"margin": 0.05, "all methods": {"on_each_member's_sign": {"agree": 3, "disagree": 0}, "on_each_pair's_order": {"agree": 3, "disagree": 0}}, "rev-vdW-DF2 against r²SCAN+rVV10": {"on_each_member's_sign": {"agree": 3, "disagree": 0}, "on_each_pair's_order": {"agree": 3, "disagree": 0}, "mean_difference": 0.103, "mean_absolute_difference_as_percent_of_the_mean_size": 11.1, "mean_absolute_difference_in_changes_between_members_as_percent_of_their_mean_size": 10.6}, "HSE06+D3(BJ) against r²SCAN+rVV10": {"on_each_member's_sign": {"agree": 2, "disagree": 0}, "on_each_pair's_order": {"agree": 1, "disagree": 0}, "mean_difference": -0.015, "mean_absolute_difference_as_percent_of_the_mean_size": 0.8, "mean_absolute_difference_in_changes_between_members_as_percent_of_their_mean_size": 5.4}}}]}